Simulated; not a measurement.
{"series": "Clusters of 6 atoms on hydroxylated α-Al₂O₃(0001), with 15.3 bridging OH per nm²", "what_changes": "the metal", "about": "These values are gathered from the members' own records, and the series may have further members that aren't given here. A pair of members is compared in the methods that have both. The methods disagree on it if two put it in opposite orders, each by more than any stated margin, and it's otherwise too close to tell if one is within that margin. Signs are counted likewise. A percentage is null where the mean size is within the margin. Agreement between methods doesn't show that they're right.", "quantities": [{"quantity": "heaped less flat, for the whole cluster (positive if flat is lower), in eV", "methods_and_checks": ["Slab DFT in our DFT code, on the lowest flat and heaped clusters that a search with learned potentials and DFT found. Each semilocal method relaxed those, and any hybrid's or VASP's values are single points. A positive binding is a gain. One that breaks or much stretches a bond of the slab counts as reacted, and is used only where no other was found, or where most clusters react. A cluster is heaped if an atom sits on top of others, or stands over 1.2 Å above one and clearly further from the slab, so an upright one counts. Any other is called flat, and can be tilted, puckered or even three-dimensional. Either may be a saddle. This method missed our own marks against measurements. In r²SCAN+rVV10, dimers' binding on metals had a median error of 47% (0.09 eV; always guessing the measured median gives 34%), too strong in 6 of 14, with the right sign in 10 of 11 changes over 0.1 eV. Lone atoms' binding, nearly all on metals, had a median error of 26% (0.53 eV; always guessing the measured median gives 15%), too strong in 21 of 26, with the right sign in 48 of 62 changes over 0.1 eV. Whether the flat cluster of six is the lower gave the observed wetting in 50 of 59 pairs, and wrongly said 'wets' in 9 and 'does not wet' in 0, while guessing that metals alone are wetted gets 50. No nitride, silica or passivated face was among these. The search can miss a form's lowest cluster, and the slab, its mesh or a sheet's cell can be too small. A search of twice the effort from another seed, on 25 random pairs whose surface mostly stays intact, ended over 0.1 eV lower for 8 of 129 structures and as much higher for 1 (by at most 1.2 eV, or 11% of that one's binding against free atoms). It found 6 forms that the first hadn't, and missed 3. With a denser mesh (and a metal one layer thicker) or a wider sheet, the binding per atom of 12 clusters of four against free atoms moved by at most 0.09 eV (2%). Heaped less flat moved by at most 0.11 eV (10% of its mean size), but for one case whose new search missed the lowest heap, by 2.0 eV."], "members": [{"member": "Ag", "note": "Its flat form's atoms differ in height by 1.2 Å, so that form isn't a level layer.", "r²SCAN+rVV10": -0.03, "PBEsol": 0.04, "rev-vdW-DF2": 0.1, "HSE06+D3(BJ)": 0.1}, {"member": "Al", "note": "Its flat form's atoms differ in height by 1.1 Å, so that form isn't a level layer. A reacted structure lies 1.2 eV lower in r²SCAN+rVV10. In PBEsol its lone adatom is another, from a wider search. Its own record lists doubts.", "r²SCAN+rVV10": -1.58, "PBEsol": -1.53, "rev-vdW-DF2": -1.32, "HSE06+D3(BJ)": -1.61}, {"member": "Au", "note": "Its flat form's atoms differ in height by 1.1 Å, so that form isn't a level layer. Its own record lists doubts.", "r²SCAN+rVV10": 0.03, "PBEsol": -0.2, "rev-vdW-DF2": 0.03, "HSE06+D3(BJ)": 0.25}, {"member": "Bi", "note": "Its flat form's atoms differ in height by 1.1 Å, so that form isn't a level layer.", "r²SCAN+rVV10": -1.58, "PBEsol": -1.69, "rev-vdW-DF2": -1.42, "HSE06+D3(BJ)": -1.6}, {"member": "In", "note": "Its flat form's atoms differ in height by 1.1 Å, so that form isn't a level layer.", "r²SCAN+rVV10": -0.05, "PBEsol": -0.21, "rev-vdW-DF2": -0.02, "HSE06+D3(BJ)": 0.04}, {"member": "Nb", "note": "Its flat form's atoms differ in height by 1.1 Å, so that form isn't a level layer. A reacted structure lies 1.6 eV lower in r²SCAN+rVV10. Its own record lists doubts.", "r²SCAN+rVV10": -2.2, "PBEsol": -2.29, "rev-vdW-DF2": -2.2, "HSE06+D3(BJ)": -2.26}, {"member": "Ni", "note": "Its flat form's atoms differ in height by 1.0 Å, so that form isn't a level layer. In PBEsol and rev-vdW-DF2 a structure is from another search. Its own record lists doubts.", "r²SCAN+rVV10": 0.03, "HSE06+D3(BJ)": 0.62}, {"member": "Pd", "note": "Its flat form's atoms differ in height by 1.0 Å, so that form isn't a level layer. Its own record lists doubts.", "r²SCAN+rVV10": -1.83, "HSE06+D3(BJ)": -1.49}, {"member": "Rh", "note": "Its flat form's atoms differ in height by 1.1 Å, so that form isn't a level layer. In PBEsol its lone adatom is another, from a wider search. Its own record lists doubts.", "r²SCAN+rVV10": -2.59, "PBEsol": -2.74, "rev-vdW-DF2": -2.44, "HSE06+D3(BJ)": -2.4}, {"member": "Sb", "note": "Its flat form's atoms differ in height by 1.2 Å, so that form isn't a level layer.", "r²SCAN+rVV10": -1.76, "PBEsol": -1.73, "rev-vdW-DF2": -1.53, "HSE06+D3(BJ)": -1.79}, {"member": "Sn", "note": "Its flat form's atoms differ in height by 1.1 Å, so that form isn't a level layer. Its own record lists doubts.", "r²SCAN+rVV10": -0.96, "PBEsol": -1.08, "rev-vdW-DF2": -0.86, "HSE06+D3(BJ)": -0.77}, {"member": "Ta", "note": "Its flat form's atoms differ in height by 1.0 Å, so that form isn't a level layer. A reacted structure lies 2.2 eV lower in r²SCAN+rVV10. Its own record lists doubts.", "r²SCAN+rVV10": -3.69, "PBEsol": -3.73, "rev-vdW-DF2": -3.64, "HSE06+D3(BJ)": -3.53}, {"member": "Zn", "note": "Its flat form's atoms differ in height by 0.8 Å, so that form isn't a level layer.", "r²SCAN+rVV10": -0.18, "PBEsol": -0.3, "rev-vdW-DF2": -0.1, "HSE06+D3(BJ)": -0.16}], "agreement": {"margin": 0.05, "all methods": {"on_each_member's_sign": {"agree": 9, "disagree": 1, "too_close_to_tell": 3}, "on_each_pair's_order": {"agree": 69, "disagree": 4, "too_close_to_tell": 5}}, "HSE06+D3(BJ) against r²SCAN+rVV10": {"on_each_member's_sign": {"agree": 9, "disagree": 0, "too_close_to_tell": 4}, "on_each_pair's_order": {"agree": 72, "disagree": 3, "too_close_to_tell": 3}, "mean_difference": 0.138, "mean_absolute_difference_as_percent_of_the_mean_size": 12.5, "mean_absolute_difference_in_changes_between_members_as_percent_of_their_mean_size": 14.6}, "PBEsol against r²SCAN+rVV10": {"on_each_member's_sign": {"agree": 8, "disagree": 0, "too_close_to_tell": 3}, "on_each_pair's_order": {"agree": 50, "disagree": 1, "too_close_to_tell": 4}, "mean_difference": -0.0791, "mean_absolute_difference_as_percent_of_the_mean_size": 8.0, "mean_absolute_difference_in_changes_between_members_as_percent_of_their_mean_size": 7.9}, "rev-vdW-DF2 against r²SCAN+rVV10": {"on_each_member's_sign": {"agree": 8, "disagree": 0, "too_close_to_tell": 3}, "on_each_pair's_order": {"agree": 51, "disagree": 1, "too_close_to_tell": 3}, "mean_difference": 0.108, "mean_absolute_difference_as_percent_of_the_mean_size": 8.1, "mean_absolute_difference_in_changes_between_members_as_percent_of_their_mean_size": 7.3}}}, {"quantity": "binding per atom, against lone adatoms, in eV", "methods_and_checks": ["Slab DFT in our DFT code, on the lowest flat and heaped clusters that a search with learned potentials and DFT found. Each semilocal method relaxed those, and any hybrid's or VASP's values are single points. A positive binding is a gain. One that breaks or much stretches a bond of the slab counts as reacted, and is used only where no other was found, or where most clusters react. A cluster is heaped if an atom sits on top of others, or stands over 1.2 Å above one and clearly further from the slab, so an upright one counts. Any other is called flat, and can be tilted, puckered or even three-dimensional. Either may be a saddle. This method missed our own marks against measurements. In r²SCAN+rVV10, dimers' binding on metals had a median error of 47% (0.09 eV; always guessing the measured median gives 34%), too strong in 6 of 14, with the right sign in 10 of 11 changes over 0.1 eV. Lone atoms' binding, nearly all on metals, had a median error of 26% (0.53 eV; always guessing the measured median gives 15%), too strong in 21 of 26, with the right sign in 48 of 62 changes over 0.1 eV. Whether the flat cluster of six is the lower gave the observed wetting in 50 of 59 pairs, and wrongly said 'wets' in 9 and 'does not wet' in 0, while guessing that metals alone are wetted gets 50. No nitride, silica or passivated face was among these. The search can miss a form's lowest cluster, and the slab, its mesh or a sheet's cell can be too small. A search of twice the effort from another seed, on 25 random pairs whose surface mostly stays intact, ended over 0.1 eV lower for 8 of 129 structures and as much higher for 1 (by at most 1.2 eV, or 11% of that one's binding against free atoms). It found 6 forms that the first hadn't, and missed 3. With a denser mesh (and a metal one layer thicker) or a wider sheet, the binding per atom of 12 clusters of four against free atoms moved by at most 0.09 eV (2%). Heaped less flat moved by at most 0.11 eV (10% of its mean size), but for one case whose new search missed the lowest heap, by 2.0 eV."], "members": [{"member": "Ag", "note": "Its flat form's atoms differ in height by 1.2 Å, so that form isn't a level layer.", "r²SCAN+rVV10": 1.25, "PBEsol": 1.38, "rev-vdW-DF2": 1.21, "HSE06+D3(BJ)": 1.18}, {"member": "Al", "note": "Its flat form's atoms differ in height by 1.1 Å, so that form isn't a level layer. A reacted structure lies 1.2 eV lower in r²SCAN+rVV10. In PBEsol its lone adatom is another, from a wider search. Its own record lists doubts.", "r²SCAN+rVV10": 1.29, "PBEsol": 1.28, "rev-vdW-DF2": 1.14, "HSE06+D3(BJ)": 1.13}, {"member": "Au", "note": "Its flat form's atoms differ in height by 1.1 Å, so that form isn't a level layer. Its own record lists doubts.", "r²SCAN+rVV10": 1.42, "PBEsol": 1.57, "rev-vdW-DF2": 1.39, "HSE06+D3(BJ)": 1.42}, {"member": "Bi", "note": "Its flat form's atoms differ in height by 1.1 Å, so that form isn't a level layer.", "r²SCAN+rVV10": 1.81, "PBEsol": 2.0, "rev-vdW-DF2": 1.84, "HSE06+D3(BJ)": 1.81}, {"member": "Cu", "note": "In PBEsol its lone adatom is another, from a wider search. Its own record lists doubts.", "r²SCAN+rVV10": 1.44, "PBEsol": 1.52, "rev-vdW-DF2": 1.39, "HSE06+D3(BJ)": 1.31}, {"member": "In", "note": "Its flat form's atoms differ in height by 1.1 Å, so that form isn't a level layer.", "r²SCAN+rVV10": 0.86, "PBEsol": 1.03, "rev-vdW-DF2": 0.85, "HSE06+D3(BJ)": 0.73}, {"member": "Ir", "note": "Its own record lists doubts.", "r²SCAN+rVV10": 3.07, "PBEsol": 3.48, "rev-vdW-DF2": 3.2, "HSE06+D3(BJ)": 2.59}, {"member": "Mg", "note": "Its own record lists doubts.", "r²SCAN+rVV10": 0.35, "PBEsol": 0.38, "rev-vdW-DF2": 0.2, "HSE06+D3(BJ)": 0.25}, {"member": "Mo", "note": "A reacted structure lies 1.9 eV lower in r²SCAN+rVV10. Its own record lists doubts.", "r²SCAN+rVV10": 2.48, "PBEsol": 3.79, "rev-vdW-DF2": 3.46, "HSE06+D3(BJ)": 2.13}, {"member": "Nb", "note": "Its flat form's atoms differ in height by 1.1 Å, so that form isn't a level layer. A reacted structure lies 1.6 eV lower in r²SCAN+rVV10. Its own record lists doubts.", "r²SCAN+rVV10": 2.74, "PBEsol": 3.68, "rev-vdW-DF2": 3.4, "HSE06+D3(BJ)": 2.59}, {"member": "Ni", "note": "Its flat form's atoms differ in height by 1.0 Å, so that form isn't a level layer. In PBEsol and rev-vdW-DF2 a structure is from another search. Its own record lists doubts.", "r²SCAN+rVV10": 1.48, "PBEsol": 1.81, "rev-vdW-DF2": 1.58, "HSE06+D3(BJ)": 1.16}, {"member": "Pd", "note": "Its flat form's atoms differ in height by 1.0 Å, so that form isn't a level layer. Its own record lists doubts.", "r²SCAN+rVV10": 1.21, "PBEsol": 1.26, "rev-vdW-DF2": 1.1, "HSE06+D3(BJ)": 0.89}, {"member": "Pt", "note": "Its own record lists doubts.", "r²SCAN+rVV10": 1.94, "PBEsol": 2.01, "rev-vdW-DF2": 1.84, "HSE06+D3(BJ)": 1.64}, {"member": "Re", "note": "A reacted structure lies 2.1 eV lower in r²SCAN+rVV10. Its own record lists doubts.", "r²SCAN+rVV10": 3.77, "PBEsol": 4.73, "rev-vdW-DF2": 4.25, "HSE06+D3(BJ)": 3.2}, {"member": "Rh", "note": "Its flat form's atoms differ in height by 1.1 Å, so that form isn't a level layer. In PBEsol its lone adatom is another, from a wider search. Its own record lists doubts.", "r²SCAN+rVV10": 2.15, "PBEsol": 2.4, "rev-vdW-DF2": 2.23, "HSE06+D3(BJ)": 1.64}, {"member": "Ru", "note": "Its own record lists doubts.", "r²SCAN+rVV10": 2.71, "PBEsol": 3.81, "rev-vdW-DF2": 3.47, "HSE06+D3(BJ)": 2.15}, {"member": "Sb", "note": "Its flat form's atoms differ in height by 1.2 Å, so that form isn't a level layer.", "r²SCAN+rVV10": 1.91, "PBEsol": 2.04, "rev-vdW-DF2": 1.9, "HSE06+D3(BJ)": 1.89}, {"member": "Sn", "note": "Its flat form's atoms differ in height by 1.1 Å, so that form isn't a level layer. Its own record lists doubts.", "r²SCAN+rVV10": 1.48, "PBEsol": 1.76, "rev-vdW-DF2": 1.56, "HSE06+D3(BJ)": 1.46}, {"member": "Ta", "note": "Its flat form's atoms differ in height by 1.0 Å, so that form isn't a level layer. A reacted structure lies 2.2 eV lower in r²SCAN+rVV10. Its own record lists doubts.", "r²SCAN+rVV10": 3.75, "PBEsol": 4.33, "rev-vdW-DF2": 3.98, "HSE06+D3(BJ)": 3.46}, {"member": "W", "note": "A reacted structure lies 1.9 eV lower in r²SCAN+rVV10. Its own record lists doubts.", "r²SCAN+rVV10": 3.86, "PBEsol": 4.54, "rev-vdW-DF2": 4.16, "HSE06+D3(BJ)": 3.5}, {"member": "Zn", "note": "Its flat form's atoms differ in height by 0.8 Å, so that form isn't a level layer.", "r²SCAN+rVV10": 0.35, "PBEsol": 0.41, "rev-vdW-DF2": 0.15, "HSE06+D3(BJ)": 0.13}], "agreement": {"margin": 0.04, "all methods": {"on_each_member's_sign": {"agree": 21, "disagree": 0}, "on_each_pair's_order": {"agree": 183, "disagree": 13, "too_close_to_tell": 14}}, "PBEsol against r²SCAN+rVV10": {"on_each_member's_sign": {"agree": 21, "disagree": 0}, "on_each_pair's_order": {"agree": 191, "disagree": 5, "too_close_to_tell": 14}, "mean_difference": 0.376, "mean_absolute_difference_as_percent_of_the_mean_size": 19.1, "mean_absolute_difference_in_changes_between_members_as_percent_of_their_mean_size": 35.4}, "rev-vdW-DF2 against r²SCAN+rVV10": {"on_each_member's_sign": {"agree": 21, "disagree": 0}, "on_each_pair's_order": {"agree": 192, "disagree": 5, "too_close_to_tell": 13}, "mean_difference": 0.142, "mean_absolute_difference_as_percent_of_the_mean_size": 11.3, "mean_absolute_difference_in_changes_between_members_as_percent_of_their_mean_size": 28.4}, "HSE06+D3(BJ) against r²SCAN+rVV10": {"on_each_member's_sign": {"agree": 21, "disagree": 0}, "on_each_pair's_order": {"agree": 189, "disagree": 4, "too_close_to_tell": 17}, "mean_difference": -0.241, "mean_absolute_difference_as_percent_of_the_mean_size": 12.2, "mean_absolute_difference_in_changes_between_members_as_percent_of_their_mean_size": 18.0}}}, {"quantity": "energy per atom over the bulk metal, in eV", "methods_and_checks": ["Slab DFT in our DFT code, on the lowest flat and heaped clusters that a search with learned potentials and DFT found. Each semilocal method relaxed those, and any hybrid's or VASP's values are single points. A positive binding is a gain. One that breaks or much stretches a bond of the slab counts as reacted, and is used only where no other was found, or where most clusters react. A cluster is heaped if an atom sits on top of others, or stands over 1.2 Å above one and clearly further from the slab, so an upright one counts. Any other is called flat, and can be tilted, puckered or even three-dimensional. Either may be a saddle. This method missed our own marks against measurements. In r²SCAN+rVV10, dimers' binding on metals had a median error of 47% (0.09 eV; always guessing the measured median gives 34%), too strong in 6 of 14, with the right sign in 10 of 11 changes over 0.1 eV. Lone atoms' binding, nearly all on metals, had a median error of 26% (0.53 eV; always guessing the measured median gives 15%), too strong in 21 of 26, with the right sign in 48 of 62 changes over 0.1 eV. Whether the flat cluster of six is the lower gave the observed wetting in 50 of 59 pairs, and wrongly said 'wets' in 9 and 'does not wet' in 0, while guessing that metals alone are wetted gets 50. No nitride, silica or passivated face was among these. The search can miss a form's lowest cluster, and the slab, its mesh or a sheet's cell can be too small. A search of twice the effort from another seed, on 25 random pairs whose surface mostly stays intact, ended over 0.1 eV lower for 8 of 129 structures and as much higher for 1 (by at most 1.2 eV, or 11% of that one's binding against free atoms). It found 6 forms that the first hadn't, and missed 3. With a denser mesh (and a metal one layer thicker) or a wider sheet, the binding per atom of 12 clusters of four against free atoms moved by at most 0.09 eV (2%). Heaped less flat moved by at most 0.11 eV (10% of its mean size), but for one case whose new search missed the lowest heap, by 2.0 eV."], "members": [{"member": "Ag", "note": "Its flat form's atoms differ in height by 1.2 Å, so that form isn't a level layer.", "r²SCAN+rVV10": 1.29, "PBEsol": 1.26, "rev-vdW-DF2": 1.08}, {"member": "Al", "note": "Its flat form's atoms differ in height by 1.1 Å, so that form isn't a level layer. A reacted structure lies 1.2 eV lower in r²SCAN+rVV10. In PBEsol its lone adatom is another, from a wider search. Its own record lists doubts.", "r²SCAN+rVV10": 1.13, "PBEsol": 1.14, "rev-vdW-DF2": 0.97}, {"member": "Au", "note": "Its flat form's atoms differ in height by 1.1 Å, so that form isn't a level layer. Its own record lists doubts.", "r²SCAN+rVV10": 1.37, "PBEsol": 1.31, "rev-vdW-DF2": 1.17}, {"member": "Cu", "note": "In PBEsol its lone adatom is another, from a wider search. Its own record lists doubts.", "r²SCAN+rVV10": 1.59, "PBEsol": 1.56, "rev-vdW-DF2": 1.36}, {"member": "Ir", "note": "Its own record lists doubts.", "r²SCAN+rVV10": 3.1, "PBEsol": 3.15, "rev-vdW-DF2": 2.93}, {"member": "Mg", "note": "Its own record lists doubts.", "r²SCAN+rVV10": 0.95, "PBEsol": 0.92, "rev-vdW-DF2": 0.76}, {"member": "Mo", "note": "A reacted structure lies 1.9 eV lower in r²SCAN+rVV10. Its own record lists doubts.", "r²SCAN+rVV10": 2.96, "PBEsol": 2.9, "rev-vdW-DF2": 2.78}, {"member": "Nb", "note": "Its flat form's atoms differ in height by 1.1 Å, so that form isn't a level layer. A reacted structure lies 1.6 eV lower in r²SCAN+rVV10. Its own record lists doubts.", "r²SCAN+rVV10": 2.56, "PBEsol": 2.57, "rev-vdW-DF2": 2.46}, {"member": "Ni", "note": "Its flat form's atoms differ in height by 1.0 Å, so that form isn't a level layer. In PBEsol and rev-vdW-DF2 a structure is from another search. Its own record lists doubts.", "r²SCAN+rVV10": 2.05, "PBEsol": 2.16, "rev-vdW-DF2": 1.98}, {"member": "Pd", "note": "Its flat form's atoms differ in height by 1.0 Å, so that form isn't a level layer. Its own record lists doubts.", "r²SCAN+rVV10": 1.85, "PBEsol": 1.86, "rev-vdW-DF2": 1.7}, {"member": "Pt", "note": "Its own record lists doubts.", "r²SCAN+rVV10": 2.19, "PBEsol": 2.2, "rev-vdW-DF2": 2.03}, {"member": "Re", "note": "A reacted structure lies 2.1 eV lower in r²SCAN+rVV10. Its own record lists doubts.", "r²SCAN+rVV10": 3.41, "PBEsol": 3.39, "rev-vdW-DF2": 3.23}, {"member": "Rh", "note": "Its flat form's atoms differ in height by 1.1 Å, so that form isn't a level layer. In PBEsol its lone adatom is another, from a wider search. Its own record lists doubts.", "r²SCAN+rVV10": 2.53, "PBEsol": 2.69, "rev-vdW-DF2": 2.51}, {"member": "Ru", "note": "Its own record lists doubts.", "r²SCAN+rVV10": 2.96, "PBEsol": 3.04, "rev-vdW-DF2": 2.86}, {"member": "Ta", "note": "Its flat form's atoms differ in height by 1.0 Å, so that form isn't a level layer. A reacted structure lies 2.2 eV lower in r²SCAN+rVV10. Its own record lists doubts.", "r²SCAN+rVV10": 3.06, "PBEsol": 2.97, "rev-vdW-DF2": 2.81}, {"member": "W", "note": "A reacted structure lies 1.9 eV lower in r²SCAN+rVV10. Its own record lists doubts.", "r²SCAN+rVV10": 3.58, "PBEsol": 3.49, "rev-vdW-DF2": 3.31}, {"member": "Zn", "note": "Its flat form's atoms differ in height by 0.8 Å, so that form isn't a level layer.", "r²SCAN+rVV10": 1.07, "PBEsol": 1.04, "rev-vdW-DF2": 0.78}], "agreement": {"margin": 0.04, "all methods": {"on_each_member's_sign": {"agree": 17, "disagree": 0}, "on_each_pair's_order": {"agree": 129, "disagree": 1, "too_close_to_tell": 6}}, "PBEsol against r²SCAN+rVV10": {"on_each_member's_sign": {"agree": 17, "disagree": 0}, "on_each_pair's_order": {"agree": 131, "disagree": 1, "too_close_to_tell": 4}, "mean_difference": 0.0, "mean_absolute_difference_as_percent_of_the_mean_size": 2.3, "mean_absolute_difference_in_changes_between_members_as_percent_of_their_mean_size": 7.4}, "rev-vdW-DF2 against r²SCAN+rVV10": {"on_each_member's_sign": {"agree": 17, "disagree": 0}, "on_each_pair's_order": {"agree": 130, "disagree": 1, "too_close_to_tell": 5}, "mean_difference": -0.172, "mean_absolute_difference_as_percent_of_the_mean_size": 7.8, "mean_absolute_difference_in_changes_between_members_as_percent_of_their_mean_size": 7.9}}}]}